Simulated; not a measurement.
{"film": "amorphous InGaZnO₄ of low density (5.53 g/cm³)", "defect": "an added N₂ molecule", "method": "Plane-wave PAW DFT in our DFT code, at the one k-point (¼, ¼, ¼) and at the film's own fixed lattice. r²SCAN found the structures, with the middle of a smooth cutoff at 330 eV in the searches and then at 540 eV. HSE06, DD-PBE0 and HISS are single points at those structures, at 510 eV. DD-PBE0 has 1/ε∞ = 0.292 of exact exchange, by the film's calculated ε∞, and HISS is a double range-separated hybrid. An even number of electrons was relaxed without spin, and then tested for a lower magnetic state in r²SCAN, but not in the hybrids. \"HSE06, relaxed\" is no single point, but has each structure converged again in HSE06. At each charge DFT relaxed starting structures about the site. Where a first round of those gave a form of the wanted sort, with an even number of electrons, a learned potential proposed more. The lowest form of that sort was taken, which needn't be the lowest in the cell. Where hops were searched, it then settled, step by step, into any lower minimum that it reaches with its charge kept, either over less than 0.2 eV or, if that minimum is no hop away, by a way no higher than its lowest hop. The film wasn't annealed about it. Only whole, neutral N₂ was searched. The first starts lay within about 3.5 Å of the chosen O, and were followed wherever they relaxed to. No dispersion correction was added, which would lower a molecule's energy in the film. Its turning and rattling are treated as harmonic vibrations, which is crude in a wide void. A hop moves the defect by over 1.5 Å, or changes which anions are bonded to each other. It keeps its charge all the way, and in r²SCAN has a barrier back of at least 0.15 eV. Ways on which the charge leaves for a band weren't aimed at, and don't count. A hop may only cross the void that it's in, and leaving that can take several times as much, so the lowest doesn't show how mobile it is. It starts beside its cell's widest void, so the barriers to leaving that are probably higher than those between narrower places. A hop's barrier is r²SCAN's highest saddle over the start, with no zero-point energy or correction for images. Where it has several, those within 0.1 eV of that one were tested too, and some lower ones, as where its prefactor is large. Its rate adds the waiting time over any of them that lengthens the wait by a quarter or more in some method. An untested one may still be the slowest. A rate is along that one way, and counts no time in any minimum but the start. A hop's end may fall further. A single hop may be undone, so these aren't the activation energies of diffusion. Rates are from harmonic transition-state theory with quantum modes and no thermal expansion, times Skodje and Truhlar's tunnelling factor for a parabolic barrier. A prefactor is one saddle's rate divided by exp(−barrier/kT), so it includes the zero-point energy, which the barrier leaves out. Every method's rate has r²SCAN's prefactor, in which any other mode within 15 cm⁻¹ of zero counts as 15. A hop is a site's lowest of its sort in r²SCAN, even where the defect would sooner ionise. A site has no value where none of that sort was converged, and may have none where its search suggests a lower one, so those that have one needn't be typical. Nor has it one in a method in which the hop is shallow, with a filled level at its start or a counted saddle over the conduction edge or within 0.3 eV of it. Of a site's hops that end with the same sort of bonds among anions, only the lowest counts, and none does where a lower way was left unjoined. Two sites that lead to one form and hop count once. Each quantity is over the sites that have it in all the methods shown, if there are at least four, and a method that lacks over a fifth of its sites isn't shown. Any groups are by the metals about the defect's anion at the start.", "film's_making": "The film is modelled by 8 cubic, periodic and stoichiometric cells of 168 atoms, with no surface and no hydrogen of their own. A learned potential cooled each from a melt, at 10 K/ps from 1,900 to 700 K, in a swollen box that it then released, which left it less dense, with wider voids. r²SCAN relaxed the cells to zero pressure, though a cube keeps a shear stress of about 1 GPa, and aged them: it put a vacancy (neutral, and +2) or a proton at each O, or a hydride beside each metal atom, relaxed, undid that and relaxed again, and kept any form that was over 0.04 eV lower with no O–O or metal–metal bond. A wider search can still find lower ones. A sputtered or ALD film isn't made so, and its structure may differ.", "known_errors": {"hops": "At 14 sites of seven such defects in two compositions, r²SCAN's search was repeated with about twice the starts and paths. Two, of F and Cl in an O's place, found lower starts and hadn't ended. Of the others' 14 lowest barriers, eight stayed within 0.05 eV, and six fell, by 3 to 23%, so a lower hop is often missed. Converged again in cells four times as large, in r²SCAN at the lower cutoff, 13 barriers moved by 0.06 eV (root mean square; 4% of their mean), and one of them by about 20%. Another, which moves 26 atoms, didn't converge there. At the same structures, 94 r²SCAN barriers, none of them O₂'s, differed in VASP by 0.05 eV (root mean square; 4% of their mean), and the oxide ion's by 9%. Against the RPA at the same structures, 131 barriers of F, Cl, N₂ and the oxide ion differed by 8% in r²SCAN, 4% in HSE06, 5% in DD-PBE0 and 14% in HISS (root mean squares, over their mean of 1.3 eV). These defects' prefactors weren't tested, and nor was the harmonic approximation."}, "lab_check": {"hops": "We know of no measured barrier or rate that is surely this defect's, so these values are unchecked."}, "density_g/cm³": 5.53, "sites": "8 in 8 cells, each an O that was chosen beside its cell's widest void", "sites_at_which_a_hop_was_found,_by_charge": {"0": 7}, "the barrier of the lowest hop found at charge 0 (N₂ moves to another place), in eV": {"sites": 7, "mean": {"r²SCAN": 1.7, "HSE06": 1.85, "DD-PBE0": 1.85, "HISS": 1.91, "HSE06, relaxed": 1.86}, "standard_deviation": {"r²SCAN": 0.95, "HSE06": 1.09, "DD-PBE0": 1.11, "HISS": 1.19, "HSE06, relaxed": 1.1}, "least": {"r²SCAN": 0.63, "HSE06": 0.63, "DD-PBE0": 0.62, "HISS": 0.6, "HSE06, relaxed": 0.63}, "most": {"r²SCAN": 3.37, "HSE06": 3.75, "DD-PBE0": 3.77, "HISS": 4.01, "HSE06, relaxed": 3.76}}, "log10 of the rate per second of the lowest hop found at charge 0 (N₂ moves to another place), at 100 °C": {"sites": 7, "mean": {"r²SCAN": -11.9, "HSE06": -13.9, "DD-PBE0": -13.9, "HISS": -14.6, "HSE06, relaxed": -13.9}, "standard_deviation": {"r²SCAN": 13.7, "HSE06": 15.6, "DD-PBE0": 15.7, "HISS": 16.8, "HSE06, relaxed": 15.7}}, "log10 of the rate per second of the lowest hop found at charge 0 (N₂ moves to another place), at 250 °C": {"sites": 7, "mean": {"r²SCAN": -5.3, "HSE06": -6.7, "DD-PBE0": -6.7, "HISS": -7.2, "HSE06, relaxed": -6.7}, "standard_deviation": {"r²SCAN": 10.1, "HSE06": 11.4, "DD-PBE0": 11.5, "HISS": 12.3, "HSE06, relaxed": 11.5}}, "log10 of the rate per second of the lowest hop found at charge 0 (N₂ moves to another place), at 400 °C": {"sites": 7, "mean": {"r²SCAN": -1.7, "HSE06": -2.8, "DD-PBE0": -2.8, "HISS": -3.1, "HSE06, relaxed": -2.8}, "standard_deviation": {"r²SCAN": 8.1, "HSE06": 9.1, "DD-PBE0": 9.2, "HISS": 9.8, "HSE06, relaxed": 9.2}}}